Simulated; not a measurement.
{"material": "Cmcm NiB(111) on P2/c YTaO₄(010)", "family": "metals on semiconductors and insulators", "design": {"substrate": "YTaO4", "film": "NiB", "fit": 1}, "method": "One abrupt interface between two stoichiometric slabs in vacuum, at 0 K, with the film strained to the substrate. Indices are on the axes of each space group's standard setting. Each crystal was relaxed beforehand in r²SCAN+rVV10 in VASP. The learned potential PET-MAD ranked its faces and endings, and with D3 chose the arrangement, and but for magnetic metals and some other magnets set the film's thinning and inner displacements and each slab's far face, which DFT holds as they are. r²SCAN+rVV10 in our DFT code (PAW, 480 eV, dipole correction) relaxed up to 6 Å on each side of the interface, and the same atoms of each slab alone, for up to three pairs of endings. The values are those of the pair with the highest work of separation less the cost of its two cuts, which is the potential's less what the bare slabs gain in DFT. Band edges are those of the unstrained bulk crystals in HSE06, plus any spin–orbit shift from r²SCAN in VASP, lined up by the atoms' potentials in each slab's middle, and followed to the interface along any field there.", "check_against_measurements": {"summary": "The barriers were compared with published measurements on 249 pairs, whatever face was measured and with a pair's two barriers related by its measured gap, and were 0.45 eV off for electrons and 0.53 for holes (root mean square), with the largest misses on wide gaps. Their differences between two substrates under one metal beat predicting none, though for electrons only narrowly without the gaps of over 5 eV, but those between two metals on one substrate didn't: they were 0.44 eV off against 0.38, though 70% of those measured at 0.2 eV or more had the right sign. The works were compared with those of 62 pairs, mostly from liquid drops on ceramics or glass and then raised by 28% (the median by which the solid metals' calculated surface energies exceed their liquids' measured surface tensions), and were 0.76 J/m² too high on average, most of all on nitrides, SiC and diamond, and their differences were worse than predicting none (1.04 against 0.54 J/m²). The dipole is unchecked. Where two metals' barriers were calculated to differ by 0.65 eV or more, the measured difference was typically a third of that, so a ranking of metals is the calculation's, and may not hold in real contacts. The 25 electron barriers that were calculated at 0.6 eV or less, with 1.5 eV or more for holes, were 0.5 eV too low on average. About a fifth of the library was added after this comparison: most of its magnets, ordered alloys and semimetals, every crystal of over 24 atoms, and those with Pr, Nd or a noble gas. Eleven electron barriers with those metals, seven of them Cr's, were then 0.77 eV off, or 0.43 without Cr on BN, which was 2.2 eV too low. Three more were stopped unfinished.", "properties": {"electron barrier": {"bar": "missed, with an error in a change of substrate of 0.63 eV, against a bar of 0.40 and 1.31 for predicting no change", "least_change_taken_as_resolved": "0.65 eV"}, "hole barrier": {"bar": "missed, with an error in a change of substrate of 0.80 eV, against a bar of 0.40 and 1.71 for predicting no change", "least_change_taken_as_resolved": "0.8 eV"}}, "failed": {"a barrier's change between two metals on one substrate": "an error of 0.44 eV, against a bar of 0.40 and 0.38 for predicting no change", "work of separation": "an error in a change of 1.04 J/m², against a bar of 0.45 and 0.54 for predicting no change"}}, "known_limit": "Against measurements of liquid metals on crystals with a gap, this method's works of separation did worse than predicting no change. They are those of ideal, clean faces, and can be many times the measured ones, above all on diamond, SiC and nitrides.", "warnings": ["Nothing tests how far the two crystals would react in time, or whether this interface could be grown. Other faces, endings or oxygen contents can give very different values."], "substrate": {"formula": "YTaO4", "space_group": "P2/c", "lattice_lengths_A": [5.108, 5.432, 5.293], "face": "(010)", "cells_in_the_ending": 1, "outer_planes_before_relaxing": "O₂, Y at 0.8 Å, Ta at 1.2 Å, O₂ at 1.9 Å", "on_the_relaxed_bare_face": "each element's outermost atom lies at a depth of 0.0 Å for O, 0.9 Å for Y and 1.1 Å for Ta", "hse06_gap_eV": 5.63, "r2scan_rvv10_gap_without_spin_orbit_coupling_eV": 4.56, "spin_orbit_coupling_included": true, "bare_ionisation_energy_eV": 8.67, "bare_electron_affinity_eV": 3.03}, "film": {"formula": "NiB", "space_group": "Cmcm", "lattice_lengths_A": [2.908, 7.304, 2.959], "face": "(111)", "cells_in_the_ending": 1, "outer_planes_before_relaxing": "NiB, NiB at 0.6 Å, NiB at 2.1 Å, NiB at 2.6 Å", "on_the_relaxed_bare_face": "each element's outermost atom lies at a depth of 0.0 Å for B and 0.2 Å for Ni", "note": "The lattice lengths are the unstrained crystal's, and the bare levels the strained film's.", "bare_work_function_eV": 5.36}, "fit": "5 cells of NiB(111) on 3 of YTaO₄(010), with [11-2] along [100], in 80.6 Å² and 264 atoms; the film is strained by +3.9% and −1.5% in the plane and −0.9% along its normal", "values": {"electron_barrier_eV": 0.57, "hole_barrier_eV": 5.07, "work_of_separation_J_per_m2": 0.73, "shortest_distance_across_A": 1.49, "interface_dipole_eV": 1.76}, "standard_errors": {}, "definitions": {"electron_barrier_eV": "The substrate's conduction edge less the Fermi level.", "hole_barrier_eV": "The Fermi level less the substrate's valence edge.", "work_of_separation_J_per_m2": "The energy to part the interface into two relaxed slabs, with the film still strained.", "shortest_distance_across_A": "The shortest distance between an atom of the substrate and one of the film.", "interface_dipole_eV": "How far joining raises the film's levels against the substrate's, from where a common vacuum level puts them."}, "search": ["the learned potential PET-MAD, with D3's dispersion, relaxed 32 placings, and has a work of separation of 0.87 J/m² for this one", "YTaO₄ ends, before relaxing and in one cell of its face, in O₂, Y at 0.8 Å, Ta at 1.2 Å, O₂ at 1.9 Å", "NiB ends, before relaxing and in one cell of its face, in NiB, NiB at 0.6 Å, NiB at 2.1 Å, NiB at 2.6 Å"], "other_endings": [], "bonding": "shortest distance across 1.49 Å (B–O, the film's atom first); contacts within 1.17 times their covalent radii and 0.7 Å of both atoms' shortest: B–O 3.7 per nm² at 1.49–1.51 Å, Ni–O 2.5 per nm² at 2.06–2.12 Å, B–Y 2.5 per nm² at 2.69–2.90 Å, Ni–Y 2.5 per nm² at 2.84–2.89 Å", "structure": {"cell_A": [[5.108, 0.0, 0.0], [1.804, 15.775, 0.0], [0.0, 0.0, 48.0]], "symbols": "O O Y Ta O O O O Ta Y O O O O Y Ta O O O O Ta Y O O O O Y Ta O O O O Ta Y O O O O Y Ta O O O O Ta Y O O O O Y Ta O O O O Ta Y O O O O Y Ta O O O O Ta Y O O O O Y Ta O O O O Ta Y O O O O Y Ta O O O O Ta Y O O O O Y Ta O O O O Ta Y O O O O Y Ta O O O O Ta Y O O O O Y Ta O O O O Ta Y O O O O Y Ta O O O O Ta Y O O B Ni Ni B B Ni Ni B B Ni Ni B B Ni Ni B B Ni Ni B B Ni Ni B B Ni Ni B B Ni Ni B B Ni Ni B B Ni Ni B B Ni Ni B B Ni Ni B B Ni Ni B B Ni Ni B B Ni Ni B B Ni Ni B B Ni Ni B B Ni Ni B B Ni Ni B B Ni Ni B B Ni Ni B B Ni Ni B B Ni Ni B B Ni Ni B B Ni Ni B B Ni Ni B B Ni Ni B B Ni Ni B B Ni Ni B B Ni Ni B", "substrate_atoms": 144, "positions_from_the_learned_potential_A": [[1.73, 2.41, 7.41], [3.68, 0.23, 7.41], [5.56, 3.95, 8.37], [2.7, 1.32, 8.52], [1.34, 0.08, 9.27], [4.07, 2.55, 9.27], [4.33, 5.2, 10.08], [1.68, 2.69, 10.08], [3.0, 3.94, 10.77], [5.26, 1.32, 11.12], [4.18, 3.13, 11.96], [1.83, 4.76, 11.96], [1.52, 2.11, 12.86], [3.89, 0.52, 12.86], [5.56, 3.94, 13.69], [2.7, 1.31, 14.07], [1.37, 0.04, 14.79], [4.04, 2.59, 14.79], [4.34, 5.22, 15.47], [1.67, 2.67, 15.47], [3.01, 3.94, 16.19], [5.26, 1.31, 16.58], [4.19, 3.15, 17.4], [1.82, 4.74, 17.4], [1.52, 2.11, 18.29], [3.89, 0.52, 18.29], [5.56, 3.94, 19.12], [2.7, 1.31, 19.51], [1.37, 0.04, 20.23], [4.04, 2.59, 20.23], [4.34, 5.22, 20.9], [1.67, 2.67, 20.9], [3.01, 3.94, 21.62], [5.26, 1.31, 22.01], [4.19, 3.15, 22.84], [1.82, 4.74, 22.84], [1.55, 2.11, 23.83], [3.88, 0.53, 23.79], [0.47, 3.95, 24.54], [2.74, 1.33, 25.0], [1.4, 0.05, 25.74], [4.09, 2.59, 25.72], [4.5, 5.23, 26.48], [1.72, 2.64, 26.55], [3.06, 3.99, 27.06], [0.22, 1.27, 27.52], [4.12, 3.0, 28.38], [2.1, 5.11, 28.12], [2.33, 7.66, 7.41], [4.28, 5.49, 7.41], [6.16, 9.2, 8.37], [3.3, 6.57, 8.52], [1.94, 5.34, 9.27], [4.67, 7.81, 9.27], [4.93, 10.46, 10.08], [2.28, 7.95, 10.08], [3.61, 9.2, 10.77], [5.86, 6.57, 11.12], [4.78, 8.39, 11.96], [2.43, 10.02, 11.96], [2.12, 7.37, 12.86], [4.49, 5.78, 12.86], [6.16, 9.2, 13.69], [3.31, 6.57, 14.07], [1.97, 5.3, 14.79], [4.64, 7.85, 14.79], [4.94, 10.48, 15.47], [2.28, 7.93, 15.47], [3.61, 9.2, 16.19], [0.75, 6.57, 16.58], [4.79, 8.41, 17.4], [2.42, 9.99, 17.4], [2.12, 7.37, 18.29], [4.49, 5.78, 18.29], [6.16, 9.2, 19.12], [3.31, 6.57, 19.51], [1.97, 5.3, 20.23], [4.64, 7.85, 20.23], [4.94, 10.48, 20.9], [2.28, 7.93, 20.9], [3.61, 9.2, 21.62], [0.75, 6.57, 22.01], [4.79, 8.41, 22.84], [2.42, 9.99, 22.84], [2.15, 7.38, 23.78], [4.54, 5.81, 23.8], [6.12, 9.18, 24.51], [3.32, 6.56, 24.95], [2.18, 5.11, 25.51], [4.59, 7.88, 25.78], [4.88, 10.55, 26.41], [2.17, 7.87, 26.42], [3.45, 9.28, 26.95], [5.75, 6.7, 27.65], [4.49, 8.56, 28.4], [2.4, 10.09, 28.23], [2.93, 12.92, 7.41], [4.88, 10.75, 7.41], [6.76, 14.46, 8.37], [3.9, 11.83, 8.52], [2.54, 10.59, 9.27], [5.27, 13.07, 9.27], [5.53, 15.72, 10.08], [2.88, 13.2, 10.08], [4.21, 14.46, 10.77], [6.46, 11.83, 11.12], [5.38, 13.64, 11.96], [3.03, 15.28, 11.96], [2.73, 12.62, 12.86], [5.09, 11.04, 12.86], [6.76, 14.46, 13.69], [3.91, 11.83, 14.07], [2.58, 10.56, 14.79], [5.24, 13.11, 14.79], [5.54, 15.74, 15.47], [2.88, 13.19, 15.47], [4.21, 14.46, 16.19], [6.46, 11.83, 16.58], [5.39, 13.67, 17.4], [3.03, 15.25, 17.4], [2.73, 12.62, 18.29], [5.09, 11.04, 18.29], [6.76, 14.46, 19.12], [3.91, 11.83, 19.51], [2.58, 10.56, 20.23], [5.24, 13.11, 20.23], [5.54, 15.74, 20.9], [2.88, 13.19, 20.9], [4.21, 14.46, 21.62], [6.46, 11.83, 22.01], [5.39, 13.67, 22.84], [3.03, 15.25, 22.84], [2.71, 12.64, 23.74], [5.06, 11.02, 23.75], [1.66, 14.48, 24.52], [3.89, 11.83, 24.91], [2.51, 10.55, 25.61], [5.18, 13.15, 25.6], [5.65, 15.68, 26.43], [2.75, 13.22, 26.4], [4.22, 14.4, 26.96], [6.39, 11.84, 27.53], [4.92, 13.3, 28.25], [3.55, 15.52, 28.39], [1.88, 12.19, 40.59], [1.18, 7.79, 40.41], [6.15, 10.29, 40.11], [5.27, 12.18, 40.16], [2.69, 10.26, 38.74], [1.77, 12.19, 38.5], [1.94, 8.4, 38.11], [6.12, 10.29, 38.0], [5.96, 11.54, 36.72], [2.65, 10.3, 36.59], [5.17, 9.65, 36.17], [1.86, 8.41, 36.02], [1.7, 9.65, 34.76], [5.89, 11.56, 34.6], [3.31, 10.92, 34.17], [5.12, 9.67, 34.03], [4.96, 10.93, 32.78], [1.66, 9.68, 32.61], [1.48, 12.19, 32.29], [3.3, 10.92, 31.98], [5.92, 8.97, 30.71], [5.04, 10.87, 30.67], [2.52, 10.22, 30.27], [1.47, 12.15, 30.26], [4.59, 9.03, 40.59], [3.88, 4.64, 40.41], [3.75, 7.13, 40.11], [2.86, 9.03, 40.16], [5.39, 7.1, 38.74], [4.48, 9.04, 38.5], [4.64, 5.24, 38.11], [3.72, 7.13, 38.0], [3.55, 8.38, 36.72], [5.36, 7.14, 36.59], [2.77, 6.5, 36.17], [4.57, 5.25, 36.02], [4.4, 6.49, 34.76], [3.49, 8.41, 34.6], [0.92, 7.76, 34.21], [2.71, 6.52, 34.08], [2.59, 7.78, 32.81], [4.33, 6.51, 32.7], [4.23, 9.02, 32.25], [0.93, 7.81, 32.11], [3.49, 5.86, 30.68], [2.62, 7.72, 30.71], [5.22, 7.0, 30.49], [4.38, 8.83, 29.84], [2.18, 5.88, 40.59], [1.48, 1.48, 40.41], [1.34, 3.98, 40.11], [5.57, 5.87, 40.16], [2.99, 3.95, 38.74], [2.07, 5.88, 38.5], [2.24, 2.09, 38.11], [1.31, 3.98, 38.0], [1.15, 5.23, 36.72], [2.95, 3.99, 36.59], [5.47, 3.34, 36.17], [2.16, 2.1, 36.02], [2.0, 3.34, 34.76], [1.09, 5.25, 34.6], [3.61, 4.6, 34.21], [5.4, 3.35, 34.05], [5.25, 4.6, 32.8], [1.91, 3.35, 32.71], [1.79, 5.87, 32.32], [3.58, 4.64, 32.08], [0.94, 2.7, 30.57], [5.24, 4.59, 30.7], [2.63, 3.98, 30.47], [1.76, 5.86, 30.23], [4.89, 2.72, 40.59], [5.99, 14.1, 40.41], [4.05, 0.82, 40.11], [3.16, 2.72, 40.16], [0.58, 0.79, 38.74], [4.78, 2.73, 38.5], [6.75, 14.71, 38.11], [4.02, 0.82, 38.0], [3.85, 2.07, 36.72], [0.55, 0.83, 36.59], [3.07, 0.19, 36.17], [6.67, 14.72, 36.02], [4.7, 0.18, 34.76], [3.79, 2.1, 34.6], [1.2, 1.44, 34.19], [2.99, 0.2, 34.04], [2.82, 1.47, 32.77], [4.58, 0.2, 32.66], [4.46, 2.72, 32.23], [1.14, 1.53, 32.03], [5.43, 15.36, 30.61], [2.76, 1.47, 30.66], [0.14, 0.83, 30.41], [4.37, 2.73, 29.82], [4.29, 15.34, 40.59], [3.58, 10.95, 40.41], [3.45, 13.44, 40.11], [2.56, 15.34, 40.16], [5.09, 13.41, 38.74], [4.18, 15.35, 38.5], [4.34, 11.55, 38.11], [3.42, 13.44, 38.0], [3.25, 14.69, 36.72], [5.06, 13.45, 36.59], [2.47, 12.81, 36.17], [4.27, 11.56, 36.02], [4.1, 12.8, 34.76], [3.19, 14.72, 34.6], [5.71, 14.07, 34.17], [2.42, 12.84, 34.04], [2.23, 14.1, 32.78], [4.02, 12.83, 32.6], [3.83, 15.38, 32.23], [5.63, 14.12, 31.99], [3.18, 12.19, 30.63], [2.23, 14.07, 30.71], [4.86, 13.39, 30.26], [3.71, 15.42, 29.85]], "relaxed_positions_A": [[1.73, 2.41, 7.41], [3.68, 0.23, 7.41], [5.56, 3.95, 8.37], [2.7, 1.32, 8.52], [1.34, 0.08, 9.27], [4.07, 2.55, 9.27], [4.33, 5.2, 10.08], [1.68, 2.69, 10.08], [3.0, 3.94, 10.77], [5.26, 1.32, 11.12], [4.18, 3.13, 11.96], [1.83, 4.76, 11.96], [1.52, 2.11, 12.86], [3.89, 0.52, 12.86], [5.56, 3.94, 13.69], [2.7, 1.31, 14.07], [1.37, 0.04, 14.79], [4.04, 2.59, 14.79], [4.34, 5.22, 15.47], [1.67, 2.67, 15.47], [3.01, 3.94, 16.19], [5.26, 1.31, 16.58], [4.19, 3.15, 17.4], [1.82, 4.74, 17.4], [1.52, 2.11, 18.29], [3.89, 0.52, 18.29], [5.56, 3.94, 19.12], [2.7, 1.31, 19.51], [1.37, 0.04, 20.23], [4.04, 2.59, 20.23], [4.34, 5.22, 20.9], [1.67, 2.67, 20.9], [3.01, 3.94, 21.62], [5.26, 1.31, 22.01], [4.19, 3.15, 22.84], [1.82, 4.74, 22.84], [1.56, 2.11, 23.8], [3.89, 0.53, 23.76], [0.48, 3.95, 24.57], [2.74, 1.33, 25.01], [1.4, 0.04, 25.69], [4.11, 2.59, 25.68], [4.51, 5.26, 26.46], [1.74, 2.6, 26.52], [3.1, 3.97, 27.05], [0.22, 1.26, 27.55], [4.14, 3.01, 28.37], [2.05, 5.07, 28.02], [2.33, 7.66, 7.41], [4.28, 5.49, 7.41], [6.16, 9.2, 8.37], [3.3, 6.57, 8.52], [1.94, 5.34, 9.27], [4.67, 7.81, 9.27], [4.93, 10.46, 10.08], [2.28, 7.95, 10.08], [3.61, 9.2, 10.77], [5.86, 6.57, 11.12], [4.78, 8.39, 11.96], [2.43, 10.02, 11.96], [2.12, 7.37, 12.86], [4.49, 5.78, 12.86], [6.16, 9.2, 13.69], [3.31, 6.57, 14.07], [1.97, 5.3, 14.79], [4.64, 7.85, 14.79], [4.94, 10.48, 15.47], [2.28, 7.93, 15.47], [3.61, 9.2, 16.19], [0.75, 6.57, 16.58], [4.79, 8.41, 17.4], [2.42, 9.99, 17.4], [2.12, 7.37, 18.29], [4.49, 5.78, 18.29], [6.16, 9.2, 19.12], [3.31, 6.57, 19.51], [1.97, 5.3, 20.23], [4.64, 7.85, 20.23], [4.94, 10.48, 20.9], [2.28, 7.93, 20.9], [3.61, 9.2, 21.62], [0.75, 6.57, 22.01], [4.79, 8.41, 22.84], [2.42, 9.99, 22.84], [2.15, 7.37, 23.77], [4.56, 5.82, 23.77], [6.11, 9.17, 24.56], [3.33, 6.55, 24.96], [2.25, 5.04, 25.42], [4.6, 7.9, 25.74], [4.88, 10.58, 26.4], [2.2, 7.82, 26.42], [3.46, 9.27, 26.96], [5.75, 6.72, 27.71], [4.49, 8.61, 28.41], [2.35, 10.04, 28.2], [2.93, 12.92, 7.41], [4.88, 10.75, 7.41], [6.76, 14.46, 8.37], [3.9, 11.83, 8.52], [2.54, 10.59, 9.27], [5.27, 13.07, 9.27], [5.53, 15.72, 10.08], [2.88, 13.2, 10.08], [4.21, 14.46, 10.77], [6.46, 11.83, 11.12], [5.38, 13.64, 11.96], [3.03, 15.28, 11.96], [2.73, 12.62, 12.86], [5.09, 11.04, 12.86], [6.76, 14.46, 13.69], [3.91, 11.83, 14.07], [2.58, 10.56, 14.79], [5.24, 13.11, 14.79], [5.54, 15.74, 15.47], [2.88, 13.19, 15.47], [4.21, 14.46, 16.19], [6.46, 11.83, 16.58], [5.39, 13.67, 17.4], [3.03, 15.25, 17.4], [2.73, 12.62, 18.29], [5.09, 11.04, 18.29], [6.76, 14.46, 19.12], [3.91, 11.83, 19.51], [2.58, 10.56, 20.23], [5.24, 13.11, 20.23], [5.54, 15.74, 20.9], [2.88, 13.19, 20.9], [4.21, 14.46, 21.62], [6.46, 11.83, 22.01], [5.39, 13.67, 22.84], [3.03, 15.25, 22.84], [2.71, 12.63, 23.73], [5.06, 11.02, 23.73], [1.66, 14.48, 24.56], [3.89, 11.83, 24.93], [2.54, 10.52, 25.57], [5.17, 13.17, 25.56], [5.64, 15.71, 26.41], [2.76, 13.19, 26.39], [4.22, 14.41, 26.97], [6.4, 11.84, 27.59], [4.95, 13.33, 28.24], [3.54, 15.51, 28.39], [1.87, 12.17, 40.61], [1.17, 7.77, 40.43], [6.14, 10.27, 40.13], [5.25, 12.16, 40.17], [2.68, 10.24, 38.76], [1.76, 12.17, 38.51], [1.93, 8.38, 38.12], [6.11, 10.27, 38.01], [5.95, 11.52, 36.74], [2.64, 10.28, 36.61], [5.16, 9.64, 36.19], [1.85, 8.39, 36.03], [1.69, 9.63, 34.77], [5.88, 11.55, 34.62], [3.3, 10.9, 34.18], [5.12, 9.65, 34.05], [4.95, 10.91, 32.8], [1.66, 9.67, 32.63], [1.47, 12.18, 32.29], [3.31, 10.92, 32.0], [5.92, 8.98, 30.75], [5.02, 10.88, 30.68], [2.49, 10.22, 30.3], [1.46, 12.14, 30.26], [4.58, 9.01, 40.61], [3.87, 4.62, 40.43], [3.74, 7.12, 40.13], [2.85, 9.01, 40.17], [5.38, 7.08, 38.76], [4.47, 9.02, 38.51], [4.63, 5.22, 38.12], [3.71, 7.11, 38.01], [3.54, 8.37, 36.74], [5.35, 7.13, 36.61], [2.76, 6.48, 36.19], [4.55, 5.24, 36.03], [4.39, 6.48, 34.77], [3.48, 8.39, 34.62], [0.9, 7.74, 34.22], [2.7, 6.5, 34.09], [2.58, 7.76, 32.82], [4.34, 6.51, 32.72], [4.21, 9.02, 32.25], [0.92, 7.8, 32.11], [3.47, 5.85, 30.66], [2.63, 7.72, 30.72], [5.18, 7.02, 30.47], [4.38, 8.88, 29.87], [2.17, 5.86, 40.61], [1.47, 1.46, 40.43], [1.33, 3.96, 40.13], [5.55, 5.85, 40.17], [2.98, 3.93, 38.76], [2.06, 5.86, 38.51], [2.23, 2.07, 38.12], [1.3, 3.96, 38.01], [1.14, 5.21, 36.74], [2.94, 3.97, 36.61], [5.46, 3.33, 36.19], [2.15, 2.08, 36.03], [1.99, 3.32, 34.77], [1.08, 5.24, 34.62], [3.59, 4.59, 34.21], [5.39, 3.32, 34.07], [5.24, 4.59, 32.82], [1.9, 3.35, 32.72], [1.76, 5.87, 32.33], [3.59, 4.65, 32.08], [0.94, 2.71, 30.58], [5.23, 4.61, 30.71], [2.62, 3.98, 30.49], [1.73, 5.88, 30.26], [4.88, 2.7, 40.61], [5.98, 14.08, 40.43], [4.04, 0.81, 40.13], [3.15, 2.7, 40.17], [0.57, 0.77, 38.76], [4.77, 2.71, 38.51], [6.74, 14.69, 38.12], [4.01, 0.8, 38.01], [3.84, 2.06, 36.74], [0.54, 0.82, 36.61], [3.06, 0.17, 36.19], [6.66, 14.7, 36.03], [4.69, 0.17, 34.77], [3.78, 2.08, 34.62], [1.18, 1.42, 34.2], [2.98, 0.18, 34.06], [2.81, 1.45, 32.79], [4.59, 0.2, 32.69], [4.43, 2.72, 32.23], [1.13, 1.53, 32.03], [5.42, 15.36, 30.63], [2.75, 1.47, 30.68], [0.11, 0.85, 30.4], [4.37, 2.76, 29.84], [4.28, 15.32, 40.61], [3.57, 10.93, 40.43], [3.44, 13.43, 40.13], [2.55, 15.32, 40.17], [5.08, 13.39, 38.76], [4.17, 15.33, 38.51], [4.33, 11.53, 38.12], [3.41, 13.42, 38.01], [3.24, 14.68, 36.74], [5.05, 13.44, 36.61], [2.46, 12.79, 36.19], [4.26, 11.55, 36.03], [4.09, 12.79, 34.77], [3.18, 14.7, 34.62], [5.68, 14.05, 34.18], [2.41, 12.82, 34.06], [2.21, 14.08, 32.79], [4.03, 12.83, 32.62], [3.81, 15.37, 32.22], [5.64, 14.13, 31.99], [3.17, 12.18, 30.65], [2.22, 14.06, 30.68], [4.81, 13.41, 30.29], [3.66, 15.43, 29.87]], "largest_force_eV_per_A": 0.045}, "run_times": ["structure search with the learned potential PET-MAD and D3 (264 atoms): 334 s on 16 vCPUs (AMD EPYC).", "r²SCAN+rVV10 potentials and edges of a bulk crystal in our DFT code (12 atoms): 4 s on 16 vCPUs (AMD EPYC).", "HSE06 band edges of a bulk crystal in our DFT code (12 atoms): 12 s on 16 vCPUs (AMD EPYC).", "r²SCAN+rVV10 relaxation of a slab in our DFT code, 3 runs (120 to 264 atoms): 170 to 2,621 s each on 16 vCPUs (AMD EPYC, Intel Xeon).", "r²SCAN+rVV10 single point of a slab in our DFT code (264 atoms): 237 s on 60 vCPUs (AMD EPYC).", "r²SCAN+rVV10 single point of a slab in our DFT code, 2 runs (120 to 144 atoms): 115 to 194 s each on 16 vCPUs (Intel Xeon)."]}